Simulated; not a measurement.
{"property": "local vibrational modes of a defect", "host": "silicon", "formula": "Si", "defect": "N on a site of Si paired with Pt on a site of Si", "symbol": "N_Si–Pt_Si", "charge": "+1", "space_group_of_the_host": "Fd-3m", "series": ["Local modes of N on a site of Si paired with another defect, in silicon", "Local modes of N_Si–Pt_Si in silicon, by charge", "Local modes of N_Si–Pt_Si(+1) across hosts"], "method": "Every value is calculated by DFT, and not measured, in the plane-wave PAW program VASP 6.6.1, and is in the meta-GGA r²SCAN unless it's under another method's name. The cell has 216 sites, on the lattice of r²SCAN in our DFT code, with one mean-value k-point, a cutoff of 500 eV and the PAW files N_GW_new, Pt_sv_GW and Si. Its charge has a uniform background, and its forces no correction for that. Each run began with a rough one in PBEsol, from neutral atoms, whose mismatch in charge can set off a BRMIX warning there. The form and spin that it starts from were the lowest at this charge in HSE06, in a search of many sites, shapes and spins in our DFT code, on an earlier build, in which this charge is stable for some Fermi levels. That leaves out states whose carrier spreads into the host's bands. Such a search misses a lower form in about 4% of cases. r²SCAN relaxed that start, and moved the light atom (N#1) by ±0.02 Å along three axes. The other force constants began as the perfect supercell's in r²SCAN, with guessed springs for new bonds. Those that a local mode needs were then calculated, by further moves along it, until at least 95% of it lay along calculated moves. That analysis is by our own code. To compare methods, r²SCAN, the screened hybrid HSE06 and the GGAs PBEsol and RPBE were each set to relax the defect in a cell of 64 sites with one k-point, and to move it there along the highest of those modes, up to three (only the highest of a degenerate set), allowing for a small change in their shape. All keep that one lattice. Each method's own would change its values. There is no dispersion term, spin–orbit coupling, temperature or zero-point expansion of the lattice.", "lab_check": "For modes of heavier atoms, r²SCAN passed a check against 45 measured lines in semiconductors, with none in an oxide. It found no mode for one. Its harmonic values of the rest were 2.0% off on average and 9% at worst, and its changes between defects in one host were 8% off, with the right sign in 269 of the 270 that were over 3%. HSE06 was about 2% off, and PBEsol and RPBE 3 to 4% too low. Over both H and heavier atoms, 45 isotope shifts were 4.6% off. Most of the measured lines were read in abstracts, reviews and tables, and no mode in a gap of the host's bands was among them.", "known_error": "In four defects in silicon, a 2×2×2 k-mesh changed the local modes in this cell by at most 1.3%. But it changed the two of H beside Pt by 6% and 25%, and H beside Ag didn't converge on it, so a defect with a deep level and a soft bond can be much further off. Harder PAW files at 950 eV changed 115 defects' modes by 0.5% on average and 7% at most. Moving every atom changed three defects' by at most 0.2%. A mode near a band's edge can count as local in one cell and not in another, and one can be missed if it's weakly localised, above all in a gap, or if it lies mostly on a displaced neighbour. Under 1,000 cm⁻¹ HSE06's values, which come from its forces, are now and then rough. ", "definitions": "A local mode here lies outside the perfect crystal's phonon bands (over 1% above their top, or in a gap and 2.5% clear of them), and has at least 30% of its kinetic energy on the light atoms and their neighbours. The defect's other atoms may have modes of their own, which are given apart, and only where they were calculated and lie over 2% above the bands. The point group is that of the atoms within about 3 Å of the defect, to 0.05 Å. Modes that it makes degenerate are given as one, at their mean, since the cell's shape and its k-points can split them, and can lower the point group too. Wavenumbers are harmonic unless they're called anharmonic, and are for each element's commonest isotope. Whether a mode shows in infrared absorption or Raman scattering isn't calculated. A light atom's force constants and own wavenumbers are with every other atom held, along its three principal axes, and aren't lines of a spectrum. Its quartiles are those of the wavenumbers among which its kinetic energy along that axis is shared once all atoms move. Inside the host's bands these are rough, since they rest mostly on the perfect crystal's force constants, and are no sharp lines. A small v is a vacancy.", "notes": ["PBEsol has no values, as by our test it relaxed to another structure, or put the unpaired electrons elsewhere."], "structure_in_r²SCAN": {"shape": "One N lies 0.41 Å from a 4-fold site of Si, with 3 Si at 1.90 Å and 1 Pt at 2.45 Å. One Pt lies 0.31 Å from a 4-fold site of Si, with 3 Si at 2.35 to 2.36 Å and 1 N at 2.45 Å. Those two atoms are 2.45 Å apart.", "point_group": "C3v", "atoms_Å": {"N#1": "0.000 0.000 0.000", "Si#2": "-0.992 -1.277 0.991", "Si#3": "-0.986 0.993 -1.288", "Si#4": "1.286 0.996 0.987", "Pt#5": "1.423 -1.396 -1.425"}, "largest_force_left_eV/Å": 0.009}, "electrons_in_r²SCAN": {"net_spin_μB": 0, "least_gap_within_one_spin_at_the_k_point_eV": 0.56, "energies_of_other_net_spins_above_it_unrelaxed_with_64_sites_eV": {"2 μB": 0.49}}, "top_of_the_host's_phonon_bands_in_r²SCAN": "519 cm⁻¹, from the force constants of a perfect cell of 216 sites.", "local_modes": [{"r²SCAN_wavenumber_cm⁻¹": 575, "degeneracy": 2, "split_in_this_cell_into_cm⁻¹": [577, 574], "lies": "11% above the host's phonon bands", "shares_of_its_kinetic_energy": {"N#1": 0.74, "Si#2": 0.07, "Si#4": 0.07, "Si#3": 0.07}, "isotopes_in_r²SCAN": [{"change": "¹⁵N in place of ¹⁴N at N#1", "wavenumber_cm⁻¹": 561, "shift_cm⁻¹": -14.2}], "by_method_with_64_sites_cm⁻¹": {"r²SCAN": 571, "HSE06": 585, "RPBE": 557, "r²SCAN on a shifted 2×2×2 k-mesh": 565}, "methods'_range_as_%_of_their_mean": 4.8}], "light_atoms_in_r²SCAN": [{"atom": "N#1", "neighbours_Å": {"Si#2": 1.897, "Si#3": 1.901, "Si#4": 1.903, "Pt#5": 2.451}, "principal_axes": [{"axis": "-0.16 -0.76 0.63", "force_constant_eV/Å²": 13.9, "own_wavenumber_cm⁻¹": 520, "quartiles_cm⁻¹": [490, 580, 580]}, {"axis": "0.81 0.27 0.53", "force_constant_eV/Å²": 13.8, "own_wavenumber_cm⁻¹": 518, "quartiles_cm⁻¹": [490, 570, 570]}, {"axis": "-0.57 0.60 0.57", "force_constant_eV/Å²": 6.44, "own_wavenumber_cm⁻¹": 354, "quartiles_cm⁻¹": [310, 360, 390]}]}], "bonds_by_method_with_64_sites_Å": {"mean from N#1 to Si#2, Si#3 and Si#4": {"r²SCAN": 1.914, "HSE06": 1.909, "RPBE": 1.926, "r²SCAN on a shifted 2×2×2 k-mesh": 1.906}}, "host_crystal": {"primitive_cell_Å": ["0.0000 2.7221 -2.7221", "-2.7221 -2.7221 0.0000", "0.0000 2.7221 2.7221"], "supercell_matrices": {"216 sites": [[-3, -6, -3], [-3, 0, 3], [-3, 0, -3]], "64 sites": [[-2, -4, -2], [-2, 0, 2], [-2, 0, -2]]}}, "run_times": ["r²SCAN relaxation, force constants and local modes, in VASP, in the main cell (216 atoms): 3,348 s on 32 vCPUs (Intel Xeon).", "r²SCAN relaxation and displacements, in VASP, in the small cell (64 atoms): 264 s on 16 vCPUs (AMD EPYC).", "HSE06 relaxation and displacements, in VASP, in the small cell (64 atoms): 849 s on 16 vCPUs (AMD EPYC).", "PBEsol relaxation and displacements, in VASP, in the small cell (64 atoms): 135 s on 16 vCPUs (Intel Xeon).", "RPBE relaxation and displacements, in VASP, in the small cell (64 atoms): 124 s on 16 vCPUs (AMD EPYC).", "r²SCAN relaxation and displacements, in VASP, in the small cell, on a 2×2×2 k-mesh (64 atoms): 1,279 s on 16 vCPUs (AMD EPYC).", "r²SCAN single point at another spin, in VASP, in the small cell (64 atoms): 112 s on 16 vCPUs (AMD EPYC)."]}